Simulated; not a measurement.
{"series": "Core-level shifts of Mg in α-Al₂O₃", "what_changes": "its site, its partner and the charge", "about": "These values are gathered from the members' own records, and the series may have further members that aren't given here. A pair of members is compared in the methods that have both. The methods disagree on it if two put it in opposite orders, each by more than any stated margin, and it's otherwise too close to tell if one is within that margin. Signs are counted likewise. A percentage is null where the mean size is within the margin. Agreement between methods doesn't show that they're right.", "quantities": [{"quantity": "its Mg 2p shift, against the line of Mg_Al(-1) in the same crystal, in eV", "methods_and_checks": ["Each is a ΔSCF shift in VASP, with a whole core hole, on r²SCAN's structure in a cell of 190 sites, and is positive for a higher binding energy. A small v is a vacancy. This method missed its lab check: r²SCAN's shifts of hosts' atoms were a mean 56% off those measured for the same bonds at surfaces, at interfaces and in films, mostly too large at charged defects and too small at neutral ones, and its shifts of guests were 89% off. That of Si–H in silicon had the wrong sign, and no metal's line was checked. In our test on one pair of gas molecules, the frozen core of this PAW file for Mg made the Mg 2p shift 13% larger than all-electron ΔSCF's in PySCF."], "members": [{"member": "C_Al–Mg_Al(0)", "note": "The Mg has 6 O at 1.93 to 2.09 Å.", "r²SCAN": 0.84, "HSE06": 0.85, "PBEsol": 0.81}, {"member": "C_O–Mg_Al(+1)", "note": "The Mg has 5 O at 1.88 to 2.16 Å and 1 C at 2.13 Å.", "r²SCAN": 1.04, "HSE06": 1.04, "PBEsol": 1.01}, {"member": "Cl_O–Mg_Al(0)", "note": "The Mg has 5 O at 1.87 to 2.21 Å and 1 Cl at 2.29 Å.", "r²SCAN": 0.76, "HSE06": 0.76, "PBEsol": 0.72}, {"member": "F_O–Mg_Al(0)", "note": "The Mg has 5 O at 1.93 to 2.07 Å and 1 F at 1.98 Å.", "r²SCAN": 0.85, "HSE06": 0.85, "PBEsol": 0.83}, {"member": "Ga_Al–Mg_Al(-1)", "note": "The Mg has 6 O at 1.94 to 2.09 Å.", "r²SCAN": 0.01, "HSE06": 0.02, "PBEsol": 0.01}, {"member": "Ge_Al–Mg_Al(0)", "note": "The Mg has 6 O at 1.93 to 2.13 Å.", "r²SCAN": 0.59, "HSE06": 0.59, "PBEsol": 0.57}, {"member": "Hf_Al–Mg_Al(0)", "note": "The Mg has 6 O at 1.90 to 2.14 Å.", "r²SCAN": 0.57, "HSE06": 0.58, "PBEsol": 0.56}, {"member": "La_Al–Mg_Al(-1)", "note": "The Mg has 6 O at 1.91 to 2.14 Å.", "r²SCAN": 0.12, "HSE06": 0.12, "PBEsol": 0.11}, {"member": "Mg_Al–Cu_i(0)", "note": "The Mg has 6 O at 1.94 to 2.09 Å, 1 Cu at 2.15 Å and 1 Al at 2.48 Å.", "r²SCAN": 0.47, "HSE06": 0.48, "PBEsol": 0.42}, {"member": "Mg_Al–H_i(0)", "note": "The Mg has 6 O at 1.87 to 2.22 Å and 1 H at 1.97 Å.", "r²SCAN": 0.78, "HSE06": 0.77, "PBEsol": 0.75}, {"member": "Mg_Al–N_O(+2)", "note": "The Mg has 5 O at 1.87 to 2.13 Å and 1 N at 2.13 Å.", "r²SCAN": 1.8, "HSE06": 1.81, "PBEsol": 1.73}, {"member": "Mg_Al–Si_Al(0)", "note": "The Mg has 6 O at 1.93 to 2.11 Å.", "r²SCAN": 0.55, "HSE06": 0.55, "PBEsol": 0.54}, {"member": "Mg_Al–Y_Al(-1)", "note": "The Mg has 6 O at 1.92 to 2.11 Å.", "r²SCAN": 0.03, "HSE06": 0.03, "PBEsol": 0.02}, {"member": "Mg_Al–Zr_Al(0)", "note": "The Mg has 6 O at 1.90 to 2.13 Å.", "r²SCAN": 0.57, "HSE06": 0.57, "PBEsol": 0.55}, {"member": "Mg_Al–v_O(+1)", "note": "The Mg has 5 O at 1.91 to 2.06 Å.", "r²SCAN": 1.41, "HSE06": 1.44, "PBEsol": 1.37}, {"member": "Mg_Al–v_O(-1)", "note": "The Mg has 5 O at 1.96 to 2.19 Å.", "r²SCAN": -0.07, "HSE06": -0.05, "PBEsol": -0.04}], "agreement": {"margin": 0.1, "all methods": {"on_each_member's_sign": {"agree": 13, "disagree": 0, "too_close_to_tell": 3}, "on_each_pair's_order": {"agree": 100, "disagree": 0, "too_close_to_tell": 20}}, "HSE06 against r²SCAN": {"on_each_member's_sign": {"agree": 13, "disagree": 0, "too_close_to_tell": 3}, "on_each_pair's_order": {"agree": 100, "disagree": 0, "too_close_to_tell": 20}, "mean_difference": 0.00563, "mean_absolute_difference_as_percent_of_the_mean_size": 1.1, "mean_absolute_difference_in_changes_between_members_as_percent_of_their_mean_size": 1.8}, "PBEsol against r²SCAN": {"on_each_member's_sign": {"agree": 13, "disagree": 0, "too_close_to_tell": 3}, "on_each_pair's_order": {"agree": 100, "disagree": 0, "too_close_to_tell": 20}, "mean_difference": -0.0225, "mean_absolute_difference_as_percent_of_the_mean_size": 4.0, "mean_absolute_difference_in_changes_between_members_as_percent_of_their_mean_size": 4.4}}}]}